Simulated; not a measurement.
{"formula": "MgRh4Ge6", "space_group": "I-42m", "property": "Bader charges", "method": {"name": "r²SCAN, with Bader's analysis of the density", "program": "our DFT code", "known_error": "In our tests on over 100 crystals, our DFT code's and VASP's mean charges of an element differed by 0.01 e in the median, and by about 0.3 e at most, in perchlorates, where our DFT code's match a calculation with all the electrons."}, "notes": ["Sites are numbered by element in the order of the structure's list, and are given only where an element's atoms differ by 0.05 e or more.", "A Bader charge is not an oxidation state: in a salt it's usually smaller, and in an alloy it also counts how the atoms share the space.", "Our own script averages the atoms' charges, and gives any maximum of the density on a bond between two like atoms of a non-metal or metalloid to those atoms.", "Electrons between the atoms, as in an electride, count as an atom's unless the density has a maximum there."], "values": {"mean_charges_e": {"Mg": 1.62, "Rh": -0.79, "Ge": 0.26}, "charges_of_unlike_sites_e": {"Ge1": 0.29, "Ge2": 0.24}, "mean_basin_volumes_Å3": {"Mg": 6.7, "Rh": 19.0, "Ge": 17.5}}, "structure": {"cell": {"a": 6.438, "c": 9.051}, "sites": [["Mg", "2a", 0, 0, 0], ["Rh", "8i", 0.1895, 0.1895, 0.4193], ["Ge", "4c", 0, 0.5, 0], ["Ge", "8i", 0.1587, 0.1587, 0.7036]], "relaxed_in": "r²SCAN", "starting_structure": "a guess, made by putting other elements into another crystal's structure, and relaxing or resizing it with learned potentials"}, "ground_state": {"method": "r²SCAN", "program": "our DFT code", "energy_above_hull_meV_per_atom": 14, "magnetic_order": "none"}, "run_times": {"this_property": ["Our DFT code, r²SCAN single point with Bader charges (11 atoms, 8×8×8 k-mesh): 44 s on 4 vCPUs (AMD EPYC)."]}}